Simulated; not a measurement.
{"material": "amorphous Si₃₉Ta₃₈Al₁₇Y₆ oxynitride with 17% N", "family": "silicate, aluminate and oxynitride glasses", "design": {"Al": 17, "Mg": 0, "Sr": 0, "La": 0, "Y": 6, "Sc": 0, "Ta": 38, "Ti": 0, "nitrogen": 17}, "nominal_atomic_percent": {"Si": 13.39, "Ta": 13.05, "Al": 5.84, "Y": 2.06, "O": 54.5, "N": 11.16}, "method": "One small cell of this glass, which a learned potential quenched from the melt. r²SCAN in the DFT code relaxed the atoms without spin, in a cell whose volume the potential had set, and HSE06 was run on the result. A gap lies between a cell's highest filled and lowest empty levels at Γ, so tail and defect states count. The formation energy is from the elements' crystals and O₂ and N₂ molecules, with no correction. The quench is many orders of magnitude faster than any real melt's, and the glass has no hydrogen or pores, so a deposited film may be denser or lighter. This composition may crystallise, unmix or lose nitrogen when it is really melted.", "check_against_measurements": "None of these values has been checked against measurements.", "atoms_in_the_cell": {"Al": 5, "N": 9, "O": 44, "Si": 11, "Ta": 10, "Y": 2}, "shows_crystalline_order": false, "formation_energy_ev_per_atom": -2.655, "r2scan_gap_ev": 2.953, "hse06_gap_ev": 3.856, "relaxation": {"converged": true, "steps": 8, "energy_change_ev": -0.205, "largest_force_left_ev_per_angstrom": 0.056}, "structure_from_the_learned_potential": {"cubic_cell_side_angstrom": 10.496, "positions_angstrom": {"Al": [[2.49, 9.301, 3.913], [2.763, 7.89, 6.14], [5.354, 7.757, 4.861], [8.425, 1.445, 9.372], [3.742, 7.084, 10.084]], "N": [[9.589, 2.322, 0.076], [0.601, 1.961, 2.59], [9.162, 5.524, 4.476], [0.985, 3.97, 5.045], [9.752, 4.201, 2.319], [1.107, 6.691, 5.898], [8.25, 2.076, 2.677], [8.536, 5.19, 9.736], [2.394, 8.21, 2.457]], "O": [[6.537, 10.221, 1.784], [6.581, 4.25, 3.474], [3.858, 6.249, 1.141], [8.249, 6.538, 2.154], [1.659, 2.529, 9.059], [9.806, 7.649, 0.199], [6.052, 4.498, 0.083], [5.483, 2.363, 1.383], [0.394, 6.642, 2.142], [3.806, 8.758, 4.911], [3.265, 8.642, 7.614], [4.759, 3.534, 5.96], [6.401, 7.052, 0.248], [4.402, 6.637, 6.03], [4.474, 6.041, 8.853], [8.214, 0.419, 6.439], [2.358, 0.386, 3.225], [8.205, 10.211, 9.076], [3.356, 0.445, 8.873], [6.812, 2.06, 9.63], [8.445, 2.865, 5.528], [4.409, 8.736, 9.976], [7.347, 7.649, 8.452], [2.65, 1.425, 0.732], [9.552, 8.051, 4.198], [9.336, 2.172, 7.974], [5.747, 9.872, 8.231], [4.236, 2.822, 9.598], [2.987, 1.511, 5.648], [0.132, 1.422, 5.652], [9.411, 8.463, 6.713], [0.591, 4.821, 10.479], [4.625, 6.914, 3.39], [0.796, 10.097, 1.132], [2.044, 7.549, 10.12], [3.215, 2.975, 3.756], [0.107, 4.557, 7.597], [2.62, 4.801, 7.148], [2.377, 5.555, 3.272], [6.892, 7.133, 4.101], [5.439, 1.543, 4.251], [6.36, 4.915, 7.606], [6.448, 8.732, 5.934], [1.301, 9.054, 5.26]], "Si": [[0.009, 8.041, 5.578], [1.612, 0.842, 1.821], [9.2, 1.689, 6.387], [5.687, 2.936, 10.348], [4.173, 9.567, 8.547], [9.693, 2.528, 1.767], [4.19, 2.397, 4.933], [3.233, 6.752, 2.581], [2.98, 1.784, 9.67], [1.159, 5.04, 6.44], [8.436, 6.915, 3.779]], "Ta": [[6.436, 1.353, 2.62], [6.834, 5.897, 9.209], [9.531, 5.808, 0.722], [8.275, 3.798, 3.906], [1.533, 2.15, 4.473], [1.023, 8.195, 0.998], [0.486, 5.229, 3.566], [4.503, 5.106, 7.086], [0.064, 3.52, 9.227], [7.64, 9.225, 7.236]], "Y": [[6.647, 9.164, 10.286], [6.009, 5.856, 2.052]]}}, "structure_relaxed_by_dft": {"cubic_cell_side_angstrom": 10.496, "positions_angstrom": {"Al": [[2.496, 9.283, 3.898], [2.723, 7.907, 6.135], [5.357, 7.722, 4.86], [8.426, 1.419, 9.411], [3.757, 7.085, 10.071]], "N": [[9.62, 2.293, 0.092], [0.62, 1.94, 2.605], [9.171, 5.565, 4.444], [0.954, 3.982, 5.017], [9.751, 4.19, 2.323], [1.094, 6.692, 5.891], [8.261, 2.113, 2.705], [8.531, 5.16, 9.725], [2.394, 8.184, 2.442]], "O": [[6.55, 10.289, 1.781], [6.614, 4.268, 3.531], [3.878, 6.248, 1.132], [8.255, 6.529, 2.121], [1.689, 2.573, 9.078], [9.819, 7.635, 0.14], [6.041, 4.513, 0.058], [5.499, 2.424, 1.432], [0.362, 6.653, 2.138], [3.803, 8.731, 4.914], [3.245, 8.623, 7.617], [4.736, 3.527, 5.963], [6.381, 7.061, 0.247], [4.427, 6.598, 6.027], [4.473, 6.058, 8.833], [8.21, 0.417, 6.429], [2.401, 0.379, 3.224], [8.194, 10.195, 9.087], [3.347, 0.452, 8.844], [6.825, 2.037, 9.702], [8.402, 2.892, 5.601], [4.4, 8.752, 9.959], [7.34, 7.638, 8.442], [2.672, 1.401, 0.729], [9.558, 8.076, 4.153], [9.324, 2.161, 8.012], [5.744, 9.869, 8.202], [4.26, 2.796, 9.621], [2.984, 1.5, 5.658], [0.115, 1.452, 5.677], [9.388, 8.463, 6.681], [0.566, 4.805, 10.491], [4.619, 6.856, 3.4], [0.829, 10.086, 1.134], [2.042, 7.546, 10.145], [3.211, 2.969, 3.769], [0.084, 4.527, 7.581], [2.604, 4.829, 7.113], [2.357, 5.534, 3.216], [6.891, 7.174, 4.035], [5.432, 1.526, 4.258], [6.368, 4.929, 7.627], [6.466, 8.69, 5.947], [1.3, 9.039, 5.253]], "Si": [[10.486, 8.04, 5.552], [1.64, 0.831, 1.834], [9.182, 1.709, 6.418], [5.703, 2.947, 10.374], [4.165, 9.57, 8.524], [9.705, 2.521, 1.79], [4.19, 2.391, 4.937], [3.237, 6.722, 2.569], [2.992, 1.778, 9.676], [1.127, 5.035, 6.443], [8.44, 6.939, 3.744]], "Ta": [[6.458, 1.396, 2.639], [6.855, 5.919, 9.195], [9.517, 5.85, 0.694], [8.297, 3.826, 3.972], [1.535, 2.155, 4.496], [1.026, 8.197, 1.004], [0.477, 5.226, 3.524], [4.504, 5.096, 7.099], [0.062, 3.512, 9.245], [7.638, 9.242, 7.234]], "Y": [[6.62, 9.17, 10.277], [6.015, 5.848, 2.037]]}}, "run_times": ["a learned potential's quench at 7 K/ps in LAMMPS, 4 melts to a run, 4 runs (399 atoms): 3,932 to 4,155 s each on 4 vCPUs (AMD EPYC).", "a learned potential's quench of 6 small cells in LAMMPS (81 atoms): 224 s on 4 vCPUs (AMD EPYC).", "r²SCAN relaxation, 6 runs (79 to 82 atoms): 42 to 120 s each on 16 vCPUs (AMD EPYC, Intel Xeon).", "r²SCAN single point, 6 runs (79 to 82 atoms): 9 to 17 s each on 16 vCPUs (AMD EPYC, Intel Xeon).", "HSE06 single point, 6 runs (79 to 82 atoms): 14 to 33 s each on 16 vCPUs (AMD EPYC, Intel Xeon)."]}